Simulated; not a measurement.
{"film": "amorphous In–Ga–Zn oxide (In:Ga:Zn = 3:1:2)", "defect": "one added F", "method": "Plane-wave PAW DFT in our DFT code, at the one k-point (¼, ¼, ¼) and at the film's own fixed lattice. r²SCAN found the structures, with the middle of a smooth cutoff at 330 eV in the searches and then at 540 eV. HSE06, DD-PBE0 and HISS are single points at those structures, at 510 eV. DD-PBE0 has 1/ε∞ = 0.26 of exact exchange, by the film's calculated ε∞, and HISS is a double range-separated hybrid. An even number of electrons was relaxed without spin, and then tested for a lower magnetic state in r²SCAN, but not in the hybrids. \"HSE06, relaxed\" is no single point, but has each structure converged again in HSE06. At each charge DFT relaxed starting structures about the site. Where a first round of those gave a form of the wanted sort, with an even number of electrons, a learned potential proposed more. The lowest form of that sort was taken, which needn't be the lowest in the cell. Where hops were searched, it then settled, step by step, into any lower minimum that it reaches with its charge kept, either over less than 0.2 eV or, if that minimum is no hop away, by a way no higher than its lowest hop. The film wasn't annealed about it. Only the ion F⁻ was searched, between the film's atoms or in the place of an O that it pushes out. The first starts lay within about 3.5 Å of the chosen O, and were followed wherever they relaxed to. A hop moves the defect by over 1.5 Å, or changes which anions are bonded to each other. It keeps its charge all the way, and in r²SCAN has a barrier back of at least 0.15 eV. Ways on which the charge leaves for a band weren't aimed at, and don't count. A move of under 2.5 Å counts only if the ion both loses a metal and gains one. Changing places with an O was hardly searched. A hop may only cross the void that it's in, and leaving that can take several times as much, so the lowest doesn't show how mobile it is. A hop's barrier is r²SCAN's highest saddle over the start, with no zero-point energy or correction for images. Where it has several, those within 0.1 eV of that one were tested too, and some lower ones, as where its prefactor is large. Its rate adds the waiting time over any of them that lengthens the wait by a quarter or more in some method. An untested one may still be the slowest. A rate is along that one way, and counts no time in any minimum but the start. A hop's end may fall further. A single hop may be undone, so these aren't the activation energies of diffusion. Rates are from harmonic transition-state theory with quantum modes and no thermal expansion, times Skodje and Truhlar's tunnelling factor for a parabolic barrier. A prefactor is one saddle's rate divided by exp(−barrier/kT), so it includes the zero-point energy, which the barrier leaves out. Every method's rate has r²SCAN's prefactor, in which any other mode within 15 cm⁻¹ of zero counts as 15. A hop is a site's lowest of its sort in r²SCAN, even where the defect would sooner ionise. A site has no value where none of that sort was converged, and may have none where its search suggests a lower one, so those that have one needn't be typical. Nor has it one in a method in which the hop is shallow, with a filled level at its start or a counted saddle over the conduction edge or within 0.3 eV of it. Of a site's hops that end with the same sort of bonds among anions, only the lowest counts, and none does where a lower way was left unjoined. Two sites that lead to one form and hop count once. Each quantity is over the sites that have it in all the methods shown, if there are at least four, and a method that lacks over a fifth of its sites isn't shown. Any groups are by the metals about the defect's anion at the start.", "film's_making": "The film is modelled by 7 cubic, periodic and stoichiometric cells of 168 atoms, with no surface and no hydrogen of their own. A learned potential cooled each from a melt, at 10 K/ps from 1,900 to 700 K, at no pressure. 1 more of this film's cells was dropped for beginning to crystallise. r²SCAN relaxed the cells to zero pressure, though a cube keeps a shear stress of about 1 GPa, and aged them: it put a vacancy (neutral, and +2) or a proton at each O, or a hydride beside each metal atom, relaxed, undid that and relaxed again, and kept any form that was over 0.04 eV lower with no O–O or metal–metal bond. A wider search can still find lower ones. A sputtered or ALD film isn't made so, and its structure may differ.", "known_errors": {"hops": "At 14 sites of seven such defects in two compositions, r²SCAN's search was repeated with about twice the starts and paths. Two, of F and Cl in an O's place, found lower starts and hadn't ended. Of the others' 14 lowest barriers, eight stayed within 0.05 eV, and six fell, by 3 to 23%, so a lower hop is often missed. Converged again in cells four times as large, in r²SCAN at the lower cutoff, 13 barriers moved by 0.06 eV (root mean square; 4% of their mean), and one of them by about 20%. Another, which moves 26 atoms, didn't converge there. At the same structures, 94 r²SCAN barriers, none of them O₂'s, differed in VASP by 0.05 eV (root mean square; 4% of their mean), and the oxide ion's by 9%. Against the RPA at the same structures, 131 barriers of F, Cl, N₂ and the oxide ion differed by 8% in r²SCAN, 4% in HSE06, 5% in DD-PBE0 and 14% in HISS (root mean squares, over their mean of 1.3 eV). These defects' prefactors weren't tested, and nor was the harmonic approximation."}, "lab_check": {"hops": "We know of no measured barrier or rate that is surely this defect's, so these values are unchecked."}, "density_g/cm³": 6.19, "sites": "14 in 7 cells, each an O that was chosen at random, apart from its cell's others", "of_which_are_in_a_lower_form_of_their_cell,_to_which_the_defect_led,_and_needn't_be_typical": 1, "sites_at_which_a_hop_was_found,_by_charge": {"−1": 14}, "the barrier of the lowest hop found at charge −1 (F moves to another place), in eV": {"sites": 13, "mean": {"r²SCAN": 0.99, "HSE06": 0.99, "DD-PBE0": 0.99, "HISS": 1.02, "HSE06, relaxed": 0.99}, "standard_deviation": {"r²SCAN": 0.45, "HSE06": 0.45, "DD-PBE0": 0.46, "HISS": 0.5, "HSE06, relaxed": 0.46}, "least": {"r²SCAN": 0.33, "HSE06": 0.31, "DD-PBE0": 0.31, "HISS": 0.29, "HSE06, relaxed": 0.28}, "most": {"r²SCAN": 1.94, "HSE06": 1.83, "DD-PBE0": 1.83, "HISS": 1.8, "HSE06, relaxed": 1.83}}, "log10 of the rate per second of the lowest hop found at charge −1 (F moves to another place), at 100 °C": {"sites": 13, "mean": {"r²SCAN": -0.3, "HSE06": -0.3, "DD-PBE0": -0.4, "HISS": -0.8, "HSE06, relaxed": -0.4}, "standard_deviation": {"r²SCAN": 6.1, "HSE06": 6.1, "DD-PBE0": 6.1, "HISS": 6.6, "HSE06, relaxed": 6.1}}, "log10 of the rate per second of the lowest hop found at charge −1 (F moves to another place), at 250 °C": {"sites": 13, "mean": {"r²SCAN": 3.5, "HSE06": 3.5, "DD-PBE0": 3.5, "HISS": 3.1, "HSE06, relaxed": 3.5}, "standard_deviation": {"r²SCAN": 4.4, "HSE06": 4.4, "DD-PBE0": 4.4, "HISS": 4.7, "HSE06, relaxed": 4.4}}, "log10 of the rate per second of the lowest hop found at charge −1 (F moves to another place), at 400 °C": {"sites": 13, "mean": {"r²SCAN": 5.6, "HSE06": 5.6, "DD-PBE0": 5.6, "HISS": 5.3, "HSE06, relaxed": 5.6}, "standard_deviation": {"r²SCAN": 3.4, "HSE06": 3.4, "DD-PBE0": 3.4, "HISS": 3.6, "HSE06, relaxed": 3.4}}}